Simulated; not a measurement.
{"material": "P4/nmm ZrSiSe(001) on P4₂/mnm SnO₂(100)", "family": "metals on semiconductors and insulators", "design": {"substrate": "SnO2", "film": "ZrSiSe", "fit": 1}, "method": "One abrupt interface between two stoichiometric slabs in vacuum, at 0 K, with the film strained to the substrate. Indices are on the axes of each space group's standard setting. Each crystal was relaxed beforehand in r²SCAN+rVV10 in VASP. The learned potential PET-MAD ranked its faces and endings, and with D3 chose the arrangement, and but for magnetic metals and some other magnets set the film's thinning and inner displacements and each slab's far face, which DFT holds as they are. r²SCAN+rVV10 in our DFT code (PAW, 480 eV, dipole correction) relaxed up to 6 Å on each side of the interface, and the same atoms of each slab alone, for up to three pairs of endings. The values are those of the pair with the highest work of separation less the cost of its two cuts, which is the potential's less what the bare slabs gain in DFT. Band edges are those of the unstrained bulk crystals in HSE06, plus any spin–orbit shift from r²SCAN in VASP, lined up by the atoms' potentials in each slab's middle, and followed to the interface along any field there.", "check_against_measurements": {"summary": "The barriers were compared with published measurements on 249 pairs, whatever face was measured and with a pair's two barriers related by its measured gap, and were 0.45 eV off for electrons and 0.53 for holes (root mean square), with the largest misses on wide gaps. Their differences between two substrates under one metal beat predicting none, though for electrons only narrowly without the gaps of over 5 eV, but those between two metals on one substrate didn't: they were 0.44 eV off against 0.38, though 70% of those measured at 0.2 eV or more had the right sign. The works were compared with those of 62 pairs, mostly from liquid drops on ceramics or glass and then raised by 28% (the median by which the solid metals' calculated surface energies exceed their liquids' measured surface tensions), and were 0.76 J/m² too high on average, most of all on nitrides, SiC and diamond, and their differences were worse than predicting none (1.04 against 0.54 J/m²). The dipole is unchecked. Where two metals' barriers were calculated to differ by 0.65 eV or more, the measured difference was typically a third of that, so a ranking of metals is the calculation's, and may not hold in real contacts. The 25 electron barriers that were calculated at 0.6 eV or less, with 1.5 eV or more for holes, were 0.5 eV too low on average. About a fifth of the library was added after this comparison: most of its magnets, ordered alloys and semimetals, every crystal of over 24 atoms, and those with Pr, Nd or a noble gas. Eleven electron barriers with those metals, seven of them Cr's, were then 0.77 eV off, or 0.43 without Cr on BN, which was 2.2 eV too low. Three more were stopped unfinished.", "properties": {"electron barrier": {"bar": "missed, with an error in a change of substrate of 0.63 eV, against a bar of 0.40 and 1.31 for predicting no change", "least_change_taken_as_resolved": "0.65 eV"}, "hole barrier": {"bar": "missed, with an error in a change of substrate of 0.80 eV, against a bar of 0.40 and 1.71 for predicting no change", "least_change_taken_as_resolved": "0.8 eV"}}, "failed": {"a barrier's change between two metals on one substrate": "an error of 0.44 eV, against a bar of 0.40 and 0.38 for predicting no change", "work of separation": "an error in a change of 1.04 J/m², against a bar of 0.45 and 0.54 for predicting no change"}}, "known_limit": "Against measurements of liquid metals on crystals with a gap, this method's works of separation did worse than predicting no change. They are those of ideal, clean faces, and can be many times the measured ones, above all on diamond, SiC and nitrides.", "warnings": ["Nothing tests how far the two crystals would react in time, or whether this interface could be grown. Other faces, endings or oxygen contents can give very different values."], "caution": "Some of these results are doubtful; see the notes after them.", "substrate": {"formula": "SnO2", "space_group": "P4_2/mnm", "lattice_lengths_A": [4.752, 4.752, 3.205], "face": "(100)", "cells_in_the_ending": 1, "outer_planes_before_relaxing": "O, Sn at 0.9 Å, O at 1.8 Å, O at 2.4 Å", "on_the_relaxed_bare_face": "each element's outermost atom lies at a depth of 0.0 Å for O and 1.0 Å for Sn", "hse06_gap_eV": 2.85, "r2scan_rvv10_gap_without_spin_orbit_coupling_eV": 1.75, "spin_orbit_coupling_included": true, "bare_ionisation_energy_eV": 9.28, "bare_electron_affinity_eV": 6.43}, "film": {"formula": "ZrSiSe", "space_group": "P4/nmm", "lattice_lengths_A": [3.61, 3.61, 8.538], "face": "(001)", "cells_in_the_ending": 1, "outer_planes_before_relaxing": "Se, Zr at 1.0 Å", "on_the_relaxed_bare_face": "each element's outermost atom lies at a depth of 0.0 Å for Se, 1.2 Å for Zr and 3.3 Å for Si", "note": "The lattice lengths are the unstrained crystal's, and the bare levels the strained film's.", "bare_work_function_eV": 4.9}, "fit": "6 cells of ZrSiSe(001) on 5 of SnO₂(100), with [120] along [012], in 76.1 Å² and 192 atoms; the film is strained by −0.7% and −1.9% in the plane and +1.9% along its normal", "values": {"electron_barrier_eV": -0.3, "hole_barrier_eV": 3.15, "work_of_separation_J_per_m2": 0.31, "shortest_distance_across_A": 2.91, "interface_dipole_eV": -1.23}, "standard_errors": {"electron_barrier_eV": 0.3, "hole_barrier_eV": 0.3, "interface_dipole_eV": 0.3}, "definitions": {"electron_barrier_eV": "The substrate's conduction edge less the Fermi level.", "hole_barrier_eV": "The Fermi level less the substrate's valence edge.", "work_of_separation_J_per_m2": "The energy to part the interface into two relaxed slabs, with the film still strained.", "shortest_distance_across_A": "The shortest distance between an atom of the substrate and one of the film.", "interface_dipole_eV": "How far joining raises the film's levels against the substrate's, from where a common vacuum level puts them.", "standard_errors": "Rough allowances for tied endings, a field in a slab, charge in r²SCAN's bands or a semimetal's gap on the k-mesh. They aren't statistical, and leave out the method's own error."}, "search": ["the learned potential PET-MAD, with D3's dispersion, relaxed 32 placings, and has a work of separation of 0.38 J/m² for this one", "SnO₂ ends, before relaxing and in one cell of its face, in O, Sn at 0.9 Å, O at 1.8 Å, O at 2.4 Å", "ZrSiSe ends, before relaxing and in one cell of its face, in Se, Zr at 1.0 Å"], "other_endings": [], "bonding": "shortest distance across 2.91 Å (Se–O, the film's atom first); contacts within 1.17 times their covalent radii and 0.7 Å of both atoms' shortest: none", "structure": {"cell_A": [[-6.41, 4.752, 0.0], [-3.205, -9.504, 0.0], [0.0, 0.0, 50.4]], "symbols": "O Sn O O Sn O O Sn O O Sn O O Sn O O Sn O O Sn O O Sn O O Sn O O Sn O O Sn O O Sn O O Sn O O Sn O O Sn O O Sn O O Sn O O Sn O O Sn O O Sn O O Sn O O Sn O O Sn O O Sn O O Sn O O Sn O O Sn O O Sn O O Sn O O Sn O O Sn O O Sn O O Sn O O Sn O O Sn O O Sn O O Sn O O Sn O O Sn O O Sn O Se Zr Si Si Zr Se Se Zr Si Si Zr Se Se Zr Si Si Zr Se Se Zr Si Si Zr Se Se Zr Si Si Zr Se Se Zr Si Si Zr Se Se Zr Si Si Zr Se Se Zr Si Si Zr Se Se Zr Si Si Zr Se Se Zr Si Si Zr Se Se Zr Si Si Zr Se Se Zr Si Si Zr Se", "substrate_atoms": 120, "positions_from_the_learned_potential_A": [[-6.41, -3.03, 6.83], [-4.81, -2.43, 7.86], [-6.41, -1.33, 8.72], [-4.81, -3.78, 9.38], [-6.41, -4.75, 10.27], [-4.81, -0.93, 11.17], [-6.41, -3.3, 11.72], [-4.81, -2.38, 12.64], [-6.41, -1.45, 13.56], [-4.81, -3.83, 14.09], [-6.41, -4.75, 15.01], [-4.81, -0.92, 15.94], [-6.41, -3.3, 16.47], [-4.81, -2.38, 17.39], [-6.41, -1.45, 18.31], [-4.81, -3.83, 18.84], [-6.41, -4.75, 19.77], [-4.81, -0.91, 20.7], [-6.41, -3.32, 21.25], [-4.81, -2.38, 22.13], [-6.41, -1.43, 23.04], [-4.81, -3.7, 23.69], [-6.41, -4.8, 24.55], [-4.81, -0.68, 25.54], [-6.41, 1.73, 6.83], [-4.81, 2.32, 7.86], [-6.41, 3.43, 8.72], [-4.81, 0.97, 9.38], [-6.41, 0.01, 10.27], [-8.01, -5.68, 11.17], [-6.41, 1.45, 11.72], [-4.81, 2.38, 12.64], [-6.41, 3.3, 13.56], [-4.81, 0.92, 14.09], [-6.41, 0.0, 15.01], [-8.01, -5.68, 15.94], [-6.41, 1.45, 16.47], [-4.81, 2.38, 17.39], [-6.41, 3.3, 18.31], [-4.81, 0.92, 18.84], [-6.41, 0.0, 19.77], [-8.01, -5.66, 20.7], [-6.4, 1.44, 21.25], [-4.8, 2.39, 22.13], [-6.41, 3.33, 23.06], [-4.8, 1.07, 23.7], [-6.41, -0.03, 24.5], [-8.02, -5.32, 25.66], [-3.21, -3.03, 6.83], [-1.6, -2.43, 7.86], [-3.2, -1.33, 8.72], [-1.6, -3.78, 9.38], [-3.21, -4.75, 10.27], [-1.6, -0.93, 11.17], [-3.2, -3.3, 11.72], [-1.6, -2.38, 12.64], [-3.2, -1.45, 13.56], [-1.6, -3.83, 14.09], [-3.2, -4.75, 15.01], [-1.6, -0.92, 15.94], [-3.2, -3.3, 16.47], [-1.6, -2.38, 17.39], [-3.2, -1.45, 18.31], [-1.6, -3.83, 18.84], [-3.2, -4.75, 19.77], [-1.6, -0.92, 20.69], [-3.21, -3.31, 21.24], [-1.6, -2.37, 22.12], [-3.2, -1.42, 23.03], [-1.6, -3.71, 23.66], [-3.2, -4.78, 24.54], [-1.62, -0.65, 25.61], [-3.21, 1.73, 6.83], [-4.81, -7.18, 7.86], [-6.41, -6.08, 8.72], [-1.6, 0.97, 9.38], [-3.21, 0.01, 10.27], [-4.81, -5.68, 11.17], [-3.2, 1.45, 11.72], [-4.81, -7.13, 12.64], [-6.41, -6.2, 13.56], [-1.6, 0.92, 14.09], [-3.2, 0.0, 15.01], [-4.81, -5.68, 15.94], [-3.2, 1.45, 16.47], [-4.81, -7.13, 17.39], [-6.41, -6.2, 18.31], [-1.6, 0.92, 18.84], [-3.2, 0.0, 19.77], [-4.81, -5.67, 20.71], [-3.2, 1.44, 21.26], [-4.81, -7.12, 22.15], [-6.41, -6.17, 23.08], [-1.6, 1.05, 23.71], [-3.2, -0.07, 24.51], [-4.79, -5.36, 25.63], [-3.21, -7.78, 6.83], [-8.01, -2.43, 7.86], [-3.2, -6.08, 8.72], [-8.01, -3.78, 9.38], [-3.21, -9.5, 10.27], [-8.01, -0.93, 11.17], [-3.2, -8.05, 11.72], [-8.01, -2.38, 12.64], [-3.2, -6.2, 13.56], [-8.01, -3.83, 14.09], [0.0, 0.0, 15.01], [-8.01, -0.92, 15.94], [-3.2, -8.05, 16.47], [-8.01, -2.38, 17.39], [-3.2, -6.2, 18.31], [-8.01, -3.83, 18.84], [0.0, 0.0, 19.77], [-8.01, -0.91, 20.7], [-3.21, -8.06, 21.25], [-8.02, -2.38, 22.13], [-3.2, -6.18, 23.08], [-8.01, -3.72, 23.69], [-6.41, 4.7, 24.54], [-7.99, -0.53, 25.63], [-3.96, 1.97, 43.57], [-6.36, -5.16, 42.41], [-5.56, -6.74, 40.26], [-7.96, -5.95, 40.27], [-3.95, 1.97, 38.1], [-6.36, -5.16, 37.04], [-3.95, 1.97, 34.8], [-6.36, -5.16, 33.73], [-5.56, -6.74, 31.58], [-7.96, -5.95, 31.58], [-3.95, 1.97, 29.43], [-6.36, -5.16, 28.33], [-5.56, -2.78, 43.57], [-4.76, -0.41, 42.41], [-3.96, -1.99, 40.26], [-6.36, -1.2, 40.27], [-5.56, -2.78, 38.1], [-4.76, -0.41, 37.04], [-5.56, -2.79, 34.8], [-4.76, -0.41, 33.73], [-3.95, -1.99, 31.57], [-6.36, -1.2, 31.58], [-5.56, -2.78, 29.43], [-4.75, -0.4, 28.37], [-7.17, 0.38, 43.57], [-6.36, 2.76, 42.41], [-5.56, 1.18, 40.26], [-1.56, -2.79, 40.27], [-7.16, 0.38, 38.1], [-6.36, 2.76, 37.04], [-7.16, 0.38, 34.8], [-6.36, 2.76, 33.73], [-5.56, 1.17, 31.58], [-1.55, -2.78, 31.57], [-7.17, 0.38, 29.42], [-6.35, 2.75, 28.26], [-2.36, -1.2, 43.57], [-4.76, -8.33, 42.41], [-0.75, -0.41, 40.26], [-3.16, 0.38, 40.27], [-2.35, -1.2, 38.1], [-4.76, -8.33, 37.04], [-2.35, -1.2, 34.8], [-4.76, -8.33, 33.73], [-0.75, -0.41, 31.57], [-3.15, 0.38, 31.58], [-2.34, -1.2, 29.41], [-4.75, -8.31, 28.28], [-8.77, -4.37, 43.57], [-7.97, -1.99, 42.41], [-7.16, -3.58, 40.26], [-3.16, -7.54, 40.27], [-8.76, -4.37, 38.1], [-7.96, -1.99, 37.04], [-8.76, -4.37, 34.8], [-7.96, -1.99, 33.73], [-7.16, -3.58, 31.58], [-3.15, -7.54, 31.58], [-8.77, -4.37, 29.42], [-7.96, -2.01, 28.31], [-3.96, -5.95, 43.57], [-3.16, -3.58, 42.41], [-2.35, -5.16, 40.26], [-4.76, -4.37, 40.27], [-3.95, -5.95, 38.1], [-3.15, -3.57, 37.04], [-3.95, -5.95, 34.8], [-3.15, -3.58, 33.73], [-2.35, -5.16, 31.57], [-4.76, -4.37, 31.58], [-3.95, -5.94, 29.41], [-3.16, -3.56, 28.25]], "relaxed_positions_A": [[-6.41, -3.03, 6.83], [-4.81, -2.43, 7.86], [-6.41, -1.33, 8.72], [-4.81, -3.78, 9.38], [-6.41, -4.75, 10.27], [-4.81, -0.93, 11.17], [-6.41, -3.3, 11.72], [-4.81, -2.38, 12.64], [-6.41, -1.45, 13.56], [-4.81, -3.83, 14.09], [-6.41, -4.75, 15.01], [-4.81, -0.92, 15.94], [-6.41, -3.3, 16.47], [-4.81, -2.38, 17.39], [-6.41, -1.45, 18.31], [-4.81, -3.83, 18.84], [-6.41, -4.75, 19.77], [-4.81, -0.93, 20.68], [-6.41, -3.32, 21.24], [-4.81, -2.38, 22.13], [-6.42, -1.4, 23.01], [-4.81, -3.69, 23.69], [-6.41, -4.8, 24.55], [-4.81, -0.77, 25.48], [-6.41, 1.73, 6.83], [-4.81, 2.32, 7.86], [-6.41, 3.43, 8.72], [-4.81, 0.97, 9.38], [-6.41, 0.01, 10.27], [-8.01, -5.68, 11.17], [-6.41, 1.45, 11.72], [-4.81, 2.38, 12.64], [-6.41, 3.3, 13.56], [-4.81, 0.92, 14.09], [-6.41, 0.0, 15.01], [-8.01, -5.68, 15.94], [-6.41, 1.45, 16.47], [-4.81, 2.38, 17.39], [-6.41, 3.3, 18.31], [-4.81, 0.92, 18.84], [-6.41, 0.0, 19.77], [-8.01, -5.68, 20.69], [-6.4, 1.44, 21.24], [-4.8, 2.39, 22.14], [-6.41, 3.35, 23.03], [-4.8, 1.08, 23.71], [-6.41, -0.05, 24.5], [-8.02, -5.38, 25.61], [-3.21, -3.03, 6.83], [-1.6, -2.43, 7.86], [-3.2, -1.33, 8.72], [-1.6, -3.78, 9.38], [-3.21, -4.75, 10.27], [-1.6, -0.93, 11.17], [-3.2, -3.3, 11.72], [-1.6, -2.38, 12.64], [-3.2, -1.45, 13.56], [-1.6, -3.83, 14.09], [-3.2, -4.75, 15.01], [-1.6, -0.92, 15.94], [-3.2, -3.3, 16.47], [-1.6, -2.38, 17.39], [-3.2, -1.45, 18.31], [-1.6, -3.83, 18.84], [-3.2, -4.75, 19.77], [-1.6, -0.93, 20.68], [-3.21, -3.31, 21.23], [-1.6, -2.37, 22.12], [-3.2, -1.4, 23.0], [-1.6, -3.7, 23.66], [-3.2, -4.78, 24.54], [-1.62, -0.71, 25.56], [-3.21, 1.73, 6.83], [-4.81, -7.18, 7.86], [-6.41, -6.08, 8.72], [-1.6, 0.97, 9.38], [-3.21, 0.01, 10.27], [-4.81, -5.68, 11.17], [-3.2, 1.45, 11.72], [-4.81, -7.13, 12.64], [-6.41, -6.2, 13.56], [-1.6, 0.92, 14.09], [-3.2, 0.0, 15.01], [-4.81, -5.68, 15.94], [-3.2, 1.45, 16.47], [-4.81, -7.13, 17.39], [-6.41, -6.2, 18.31], [-1.6, 0.92, 18.84], [-3.2, 0.0, 19.77], [-4.81, -5.68, 20.69], [-3.2, 1.44, 21.25], [-4.81, -7.12, 22.15], [-6.41, -6.15, 23.05], [-1.6, 1.05, 23.7], [-3.2, -0.08, 24.51], [-4.79, -5.41, 25.59], [-3.21, -7.78, 6.83], [-8.01, -2.43, 7.86], [-3.2, -6.08, 8.72], [-8.01, -3.78, 9.38], [-3.21, -9.5, 10.27], [-8.01, -0.93, 11.17], [-3.2, -8.05, 11.72], [-8.01, -2.38, 12.64], [-3.2, -6.2, 13.56], [-8.01, -3.83, 14.09], [0.0, 0.0, 15.01], [-8.01, -0.92, 15.94], [-3.2, -8.05, 16.47], [-8.01, -2.38, 17.39], [-3.2, -6.2, 18.31], [-8.01, -3.83, 18.84], [0.0, 0.0, 19.77], [-8.01, -0.93, 20.68], [-3.21, -8.07, 21.24], [-8.02, -2.38, 22.13], [-3.2, -6.16, 23.05], [-8.01, -3.7, 23.69], [-6.42, 4.69, 24.54], [-7.99, -0.59, 25.6], [-3.96, 1.97, 43.6], [-6.36, -5.16, 42.45], [-5.56, -6.74, 40.3], [-7.97, -5.95, 40.3], [-3.96, 1.97, 38.14], [-6.36, -5.16, 37.07], [-3.96, 1.97, 34.83], [-6.36, -5.16, 33.77], [-5.55, -6.74, 31.6], [-7.96, -5.95, 31.6], [-3.96, 1.97, 29.45], [-6.36, -5.15, 28.33], [-5.56, -2.78, 43.6], [-4.76, -0.41, 42.45], [-3.96, -1.99, 40.3], [-6.36, -1.2, 40.3], [-5.56, -2.78, 38.14], [-4.76, -0.4, 37.07], [-5.56, -2.78, 34.83], [-4.76, -0.41, 33.77], [-3.95, -1.99, 31.6], [-6.36, -1.2, 31.6], [-5.56, -2.79, 29.45], [-4.76, -0.4, 28.37], [-7.17, 0.39, 43.6], [-6.36, 2.76, 42.45], [-5.56, 1.18, 40.3], [-1.56, -2.78, 40.3], [-7.16, 0.39, 38.14], [-6.36, 2.76, 37.07], [-7.16, 0.38, 34.83], [-6.36, 2.76, 33.77], [-5.56, 1.18, 31.6], [-1.55, -2.78, 31.59], [-7.16, 0.38, 29.44], [-6.35, 2.74, 28.28], [-2.36, -1.2, 43.6], [-4.76, -8.33, 42.45], [-0.75, -0.41, 40.3], [-3.16, 0.38, 40.3], [-2.35, -1.2, 38.14], [-4.76, -8.32, 37.07], [-2.35, -1.2, 34.83], [-4.76, -8.33, 33.77], [-0.75, -0.41, 31.6], [-3.15, 0.38, 31.6], [-2.35, -1.2, 29.43], [-4.76, -8.31, 28.28], [-8.77, -4.37, 43.6], [-7.97, -1.99, 42.45], [-7.16, -3.57, 40.3], [-3.16, -7.54, 40.3], [-8.76, -4.37, 38.14], [-7.96, -1.99, 37.07], [-8.76, -4.37, 34.83], [-7.96, -1.99, 33.77], [-7.16, -3.58, 31.6], [-3.16, -7.53, 31.59], [-8.76, -4.37, 29.44], [-7.96, -2.01, 28.31], [-3.96, -5.95, 43.6], [-3.16, -3.57, 42.45], [-2.36, -5.16, 40.3], [-4.76, -4.37, 40.3], [-3.96, -5.95, 38.14], [-3.15, -3.57, 37.07], [-3.96, -5.95, 34.83], [-3.15, -3.58, 33.77], [-2.36, -5.16, 31.6], [-4.75, -4.37, 31.6], [-3.95, -5.95, 29.43], [-3.16, -3.57, 28.25]], "largest_force_eV_per_A": 0.013}, "notes_on_the_results": {"warnings": ["The Fermi level has reached r²SCAN's own conduction band, whose carriers hold it back, so the barriers are less sure. The edges are read just behind the relaxed atoms.", "A negative barrier's size isn't reliable, since the edges were corrected after the charge had settled, and the k-mesh misses the band's extremum. It means that there is little or no barrier, and that the other is about the gap.", "ZrSiSe has few states at its Fermi level, which its faces, strain or doping can therefore move, and it's calculated without spin–orbit coupling."]}, "run_times": ["structure search with the learned potential PET-MAD and D3 (192 atoms): 496 s on 16 vCPUs (AMD EPYC).", "r²SCAN+rVV10 potentials and edges of a bulk crystal in our DFT code (6 atoms): 6 s on 16 vCPUs (Intel Xeon).", "HSE06 band edges of a bulk crystal in our DFT code (6 atoms): 5 s on 16 vCPUs (AMD EPYC).", "r²SCAN+rVV10 relaxation of a slab in our DFT code, 3 runs (72 to 192 atoms): 23 to 300 s each on 16 vCPUs (AMD EPYC).", "r²SCAN+rVV10 single point of a slab in our DFT code, 2 runs (120 to 192 atoms): 301 to 631 s each on 60 vCPUs (Intel Xeon).", "r²SCAN+rVV10 single point of a slab in our DFT code (72 atoms): 124 s on 16 vCPUs (AMD EPYC)."]}